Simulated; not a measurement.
{"subject": "Diffusion of Al along the coincidence interface of Cu(111) with Ti(0001)", "series": ["Solutes and the host's own atoms diffusing along the coincidence interface of Cu(111) with Ti(0001), in which the moving element changes", "Diffusion of Al along interfaces of Cu (fcc), in which the liner or cap changes"], "method": "Plane-wave PAW r²SCAN, at a cutoff of 450 eV, with no spin–orbit coupling, zero-point energy, tunnelling or entropy. The periodic cell has 120 sites and one defect, 8.8 Å from its images. Its size is fixed, as are the atoms at its second interface, 14.7 Å away through the Cu and 9.2 Å on the other side. The perfect crystal's cell has 108 sites, and meshes that are about as dense. A learned potential proposed the defect's forms and the hops between them, some of several atoms at once, from 4.5 Å into the Cu, where heights are negative, to 1.0 Å beyond the interface. The guest wasn't tried on the sites of the Ti or inside that, where it may lie lower. An optimiser of ours then relaxed on r²SCAN's forces the forms that might be lowest, and the forms and saddles of the lowest routes, aiming at 0.03 eV/Å, on 6 k-points and with a Gaussian smearing of 0.25 eV. Those runs had no spin. For some lesser hop it found only a path that stays under the route's top, and no saddle. Hops in which atoms pass from site to site in a ring round the cell were left out. Each relaxed hop was traced from end to end, in steps that move no atom by more than about 1 Å, so a short one may have no points but its ends and its top. No frequencies were calculated. Each energy is a single point on 35 k-points, with a search for lower electronic states, extrapolated from a smearing of 0.15 eV. There the program solves a few k-points and interpolates to the rest, and the search's trials take a coarser mesh. The other methods are such single points on r²SCAN's deciding structures, on 35 k-points, scaled to their own volume of Cu: PBEsol (360 eV, lengths × 0.9964) and RPBE (360 eV, lengths × 1.0269). Lengths, charges and moments are r²SCAN's. A route is a chain of hops that carries Al on without end, at least partly along the named direction, and its migration barrier is its highest point over that defect's lowest form. A guest and its vacancy or extra atom travel together, within about half the cell's width, so routes on which they part are left out. Each activation energy counts from the lowest state in its own cell, so where the interface binds the mover it can have a higher one than the crystal and still carry more. An activation energy adds the cost of forming that defect from the lowest state of Al in the same cell, with the host's atoms taken from or given to the perfect crystal.", "known_errors": "In random cases without a gap, a second search, twice as hard and on another potential, changed the easiest direction's value by 0.03 eV on average (2% of the mean value), and by over 0.1 eV in 4 of 32, and the other direction's by 0.02 eV on average (1% of the mean value), and by over 0.1 eV in 3 of 32. In tests, mostly of metals' grain boundaries, a new search in a cell of about twice the area changed the easiest direction's value by 0.15 eV on average (8% of the mean value), and by over 0.1 eV in 7 of 12, and the other direction's by 0.13 eV on average (6% of the mean value), and by over 0.1 eV in 3 of 11. One ordered boundary or interface at 0 K isn't a real one, which is more disordered and has many routes.", "lab_check": "This sort missed its lab check, of activation energies along wires' interfaces. Differences between liners or caps were off by 0.39 eV, or 128% of their measured size. Real liners and caps are often amorphous, and ours are crystals.", "clean_interface": {"method": "r²SCAN", "surface_cells_of_wire_and_partner": [4, 3], "angle_between_their_shortest_lattice_vectors_deg": 30.0, "wire_strain_percent": 0, "partner_principal_strains_percent": [-0.6, -0.6], "wire_thickness_A": 14.7, "partner_thickness_A": 9.2, "wire_atoms_in_a_full_layer": 12, "wire_atoms_added_at_the_interface": 0, "wires_outer_layers": [{"atoms": 12, "spacing_from_the_partners_first_layer_A": 2.27}], "pairs_across_the_interface": {"Cu-Ti": {"shortest_A": 2.49, "within_3.5_A": {"pairs_per_nm2": 54.2, "mean_A": 2.88}}}, "work_of_separation_J_m2": 3.37, "work_of_parting_one_layer_within_the_wire_J_m2": 2.93, "found_by": "learned potentials' searches over translations and the number of the wire's atoms, with the lowest forms relaxed in r²SCAN. The orientation and termination were chosen, and the interface was kept sharp."}, "doubts": ["Some of these results are doubtful; see the notes after them."], "in_the_perfect_crystal": [{"defect": "Al on a site", "searched": {"PET-MAD": {"starts": 5, "forms": 1}, "r²SCAN": {"forms": 1}}, "forms": [{"form": "A", "Al": {"neighbours_A": {"Cu": [2.54, 2.54, 2.54, 2.54, 2.54, 2.54, 2.54, 2.55, 2.55, 2.55, 2.55, 2.55]}, "next_atom_beyond_those_A": 3.58, "Voronoi_volume_A3": 11.7, "from_the_nearest_Cu_site_A": 0.0, "Bader_charge_e": 1.75}, "over_the_lowest_form_eV": {"r²SCAN": 0.0}}], "lowest_form_over_the_lowest_state_of_Al_here_eV": {"r²SCAN": 0.0, "PBEsol": 0.0, "RPBE": 0.0}}, {"defect": "Al in place of Cu, with one Cu vacancy", "searched": {"PET-MAD": {"starts": 20, "forms": 8, "paths": 22}, "r²SCAN": {"forms": 8, "paths": 2, "further_tops_looked_at": 5}}, "forms": [{"form": "A", "Al": {"neighbours_A": {"Cu": [2.51, 2.51, 2.51, 2.51, 2.53, 2.53, 2.57, 2.57, 2.57, 2.57, 2.6]}, "next_atom_beyond_those_A": 3.49, "Voronoi_volume_A3": 12.6, "from_the_nearest_Cu_site_A": 0.07, "Bader_charge_e": 1.7}, "emptiest_Cu_site_before_it_was_emptied": {"neighbours_A": {"Cu": [2.53, 2.53, 2.53, 2.53, 2.53, 2.53, 2.53, 2.53, 2.53, 2.53, 2.53, 2.53]}, "next_atom_beyond_those_A": 3.58, "Voronoi_volume_A3": 11.4}, "nearest_atom_to_that_site_now_A": 2.46, "Al_to_that_A": 2.46, "over_the_lowest_form_eV": {"r²SCAN": 0.0}}, {"form": "B", "Al": {"neighbours_A": {"Cu": [2.54, 2.54, 2.54, 2.54, 2.54, 2.54, 2.54, 2.54, 2.55, 2.55, 2.55, 2.55]}, "next_atom_beyond_those_A": 3.58, "Voronoi_volume_A3": 11.6, "from_the_nearest_Cu_site_A": 0.02, "Bader_charge_e": 1.76}, "emptiest_Cu_site_before_it_was_emptied": {"neighbours_A": {"Cu": [2.53, 2.53, 2.53, 2.53, 2.53, 2.53, 2.53, 2.53, 2.53, 2.53, 2.53, 2.53]}, "next_atom_beyond_those_A": 3.58, "Voronoi_volume_A3": 11.4}, "nearest_atom_to_that_site_now_A": 2.49, "Al_to_that_A": 3.56, "over_the_lowest_form_eV": {"r²SCAN": 0.02}}], "lowest_form_over_the_lowest_state_of_Al_here_eV": {"r²SCAN": 1.13, "PBEsol": 1.2, "RPBE": 0.98}, "main_hops": [{"hop": 1, "between_forms": ["A", "A"], "atoms_that_move_A": [["Al", 2.38]], "Al_at_the_top": {"neighbours_A": {"Cu": [2.35, 2.35, 2.35, 2.35, 2.73, 2.73, 2.73, 2.73]}, "next_atom_beyond_those_A": 3.31, "Voronoi_volume_A3": 14.5, "Bader_charge_e": 1.72}, "top_over_its_two_ends_eV": {"r²SCAN": [0.68, 0.68]}, "top_over_the_lowest_form_eV": {"r²SCAN": 0.68}}, {"hop": 2, "between_forms": ["A", "B"], "atoms_that_move_A": [["Cu", 2.46]], "Cu_at_the_top": {"neighbours_A": {"Cu": [2.33, 2.34, 2.35, 2.35, 2.7, 2.72, 2.74], "Al": [2.7]}, "next_atom_beyond_those_A": 3.3, "Voronoi_volume_A3": 14.4, "Bader_charge_e": 0.02}, "top_over_its_two_ends_eV": {"r²SCAN": [0.76, 0.74]}, "top_over_the_lowest_form_eV": {"r²SCAN": 0.76}}], "lowest_route_in_any_direction": {"hops_in_a_repeat": 7, "repeat_A": 2.53, "highest_hop": 2, "migration_barrier_eV": {"r²SCAN": 0.76, "PBEsol": 0.78, "RPBE": 0.65}}}, {"defect": "Al as an interstitial, or on a site beside an interstitial Cu atom", "not_calculated": "The learned potential put this defect's forms, and any routes that it found, over 1 eV above another's."}], "at_the_interface": [{"defect": "Al on a site", "searched": {"PET-MAD": {"starts": 20, "forms": 4}, "r²SCAN": {"forms": 3}}, "forms": [{"form": "A", "Al": {"height_A": -1.14, "neighbours_A": {"Cu": [2.43, 2.43, 2.43, 2.56, 2.56, 2.56, 2.65, 2.65, 2.65], "Ti": [2.83, 2.83, 2.83]}, "next_atom_beyond_those_A": 3.59, "Voronoi_volume_A3": 12.5, "from_the_nearest_Cu_site_A": 0.06}, "over_the_lowest_form_eV": {"r²SCAN": 0.0}}, {"form": "B", "Al": {"height_A": -3.21, "neighbours_A": {"Cu": [2.51, 2.52, 2.52, 2.55, 2.55, 2.56, 2.56, 2.56, 2.56, 2.56, 2.56, 2.56]}, "next_atom_beyond_those_A": 3.58, "Voronoi_volume_A3": 11.7, "from_the_nearest_Cu_site_A": 0.02}, "over_the_lowest_form_eV": {"r²SCAN": 0.03}}], "lowest_form_over_the_lowest_state_of_Al_here_eV": {"r²SCAN": 0.0, "PBEsol": 0.0, "RPBE": 0.0}}, {"defect": "Al in place of Cu, with one Cu vacancy", "searched": {"PET-MAD": {"starts": 96, "forms": 46, "paths": 211}, "r²SCAN": {"forms": 14, "paths": 12, "further_tops_looked_at": 14}}, "forms": [{"form": "A", "Al": {"height_A": -1.09, "neighbours_A": {"Cu": [2.49, 2.49, 2.5, 2.55, 2.55, 2.56, 2.64, 2.72], "Ti": [2.74, 2.75, 3.08, 3.08]}, "next_atom_beyond_those_A": 3.44, "Voronoi_volume_A3": 13.5, "from_the_nearest_Cu_site_A": 0.39}, "emptiest_Cu_site_before_it_was_emptied": {"height_A": -1.15, "neighbours_A": {"Cu": [2.42, 2.5, 2.53, 2.53, 2.54, 2.54, 2.54, 2.58, 2.64], "Ti": [2.49]}, "next_atom_beyond_those_A": 3.13, "Voronoi_volume_A3": 12.5}, "nearest_atom_to_that_site_now_A": 1.71, "Al_to_that_A": 2.03, "host_atoms_well_off_their_sites": 1, "over_the_lowest_form_eV": {"r²SCAN": 0.0}}, {"form": "B", "Al": {"height_A": -1.1, "neighbours_A": {"Cu": [2.49, 2.5, 2.54, 2.54, 2.54, 2.58, 2.6, 2.62], "Ti": [2.71, 2.84, 3.05, 3.19]}, "next_atom_beyond_those_A": 3.51, "Voronoi_volume_A3": 13.4, "from_the_nearest_Cu_site_A": 0.35, "moment_muB": 0.0}, "emptiest_Cu_site_before_it_was_emptied": {"height_A": -1.15, "neighbours_A": {"Cu": [2.42, 2.5, 2.53, 2.53, 2.54, 2.54, 2.54, 2.58, 2.64], "Ti": [2.49]}, "next_atom_beyond_those_A": 3.13, "Voronoi_volume_A3": 12.5}, "nearest_atom_to_that_site_now_A": 1.72, "Al_to_that_A": 2.36, "host_atoms_well_off_their_sites": 1, "over_the_lowest_form_eV": {"r²SCAN": 0.05}}, {"form": "C", "Al": {"height_A": -1.09, "neighbours_A": {"Cu": [2.49, 2.5, 2.54, 2.54, 2.54, 2.55, 2.63, 2.64], "Ti": [2.71, 2.85, 3.05]}, "next_atom_beyond_those_A": 3.18, "Voronoi_volume_A3": 13.5, "from_the_nearest_Cu_site_A": 0.36, "moment_muB": 0.0}, "emptiest_Cu_site_before_it_was_emptied": {"height_A": -1.15, "neighbours_A": {"Cu": [2.42, 2.5, 2.53, 2.53, 2.54, 2.54, 2.54, 2.58, 2.64], "Ti": [2.49]}, "next_atom_beyond_those_A": 3.13, "Voronoi_volume_A3": 12.5}, "nearest_atom_to_that_site_now_A": 1.73, "Al_to_that_A": 2.35, "host_atoms_well_off_their_sites": 1, "over_the_lowest_form_eV": {"r²SCAN": 0.05}}, {"form": "D", "Al": {"height_A": -1.2, "neighbours_A": {"Cu": [2.42, 2.47, 2.47, 2.52, 2.57, 2.57, 2.62, 2.63], "Ti": [2.72, 2.99, 3.07]}, "next_atom_beyond_those_A": 3.38, "Voronoi_volume_A3": 13.6, "from_the_nearest_Cu_site_A": 0.18}, "emptiest_Cu_site_before_it_was_emptied": {"height_A": -3.23, "neighbours_A": {"Cu": [2.51, 2.51, 2.51, 2.53, 2.53, 2.53, 2.54, 2.54, 2.54, 2.55, 2.55, 2.55]}, "next_atom_beyond_those_A": 3.57, "Voronoi_volume_A3": 11.5}, "nearest_atom_to_that_site_now_A": 2.33, "Al_to_that_A": 2.47, "over_the_lowest_form_eV": {"r²SCAN": 0.63}}, {"form": "E", "Al": {"height_A": -3.18, "neighbours_A": {"Cu": [2.5, 2.5, 2.51, 2.55, 2.56, 2.56, 2.56, 2.57, 2.57, 2.58, 2.58, 2.58]}, "next_atom_beyond_those_A": 3.59, "Voronoi_volume_A3": 11.7, "from_the_nearest_Cu_site_A": 0.05}, "emptiest_Cu_site_before_it_was_emptied": {"height_A": -1.08, "neighbours_A": {"Cu": [2.42, 2.42, 2.42, 2.59, 2.59, 2.59, 2.64, 2.64, 2.64], "Ti": [2.75, 2.75, 2.75]}, "next_atom_beyond_those_A": 3.63, "Voronoi_volume_A3": 12.3}, "nearest_atom_to_that_site_now_A": 2.19, "Al_to_that_A": 3.61, "over_the_lowest_form_eV": {"r²SCAN": 0.69}}], "main_hops": [{"hop": 1, "between_forms": ["A", "one that isn't listed"], "atoms_that_move_A": [["Al", 1.78], ["Ti", 0.84]], "Al_at_the_top": {"height_A": -1.17, "neighbours_A": {"Cu": [2.38, 2.38, 2.43, 2.57, 2.86, 2.88], "Ti": [2.81, 2.85, 2.92]}, "next_atom_beyond_those_A": 3.04, "Voronoi_volume_A3": 15.3}, "top_over_the_lowest_form_eV": {"r²SCAN": 0.83}}, {"hop": 2, "between_forms": ["D", "one that isn't listed"], "atoms_that_move_A": [["Cu", 2.61], ["Cu", 2.16]], "Cu_at_the_top": {"height_A": -1.91, "neighbours_A": {"Cu": [2.35, 2.36, 2.39, 2.56, 2.7, 2.88, 2.89, 3.0, 3.03], "Al": [2.43], "Ti": [2.64]}, "next_atom_beyond_those_A": 3.54, "Voronoi_volume_A3": 13.9, "moment_muB": 0.01}, "top_over_the_lowest_form_eV": {"r²SCAN": 0.86}}, {"hop": 3, "between_forms": ["D", "E"], "atoms_that_move_A": [["Cu", 2.53], ["Al", 2.43]], "Al_at_the_top": {"height_A": -3.02, "neighbours_A": {"Cu": [2.5, 2.53, 2.53, 2.54, 2.56, 2.57, 2.58, 2.61, 2.64, 2.66, 2.69, 2.77]}, "next_atom_beyond_those_A": 3.21, "Voronoi_volume_A3": 12.4}, "top_over_its_two_ends_eV": {"r²SCAN": [0.3, 0.24]}, "top_over_the_lowest_form_eV": {"r²SCAN": 0.93}}], "lowest_route_along_[-101]": {"hops_in_a_repeat": 15, "repeat_A": {"[-101]": 2.53, "[1-21]": 4.38}, "highest_hop": 3, "migration_barrier_eV": {"r²SCAN": 0.93, "PBEsol": 0.89, "RPBE": 0.7}}, "lowest_route_along_[1-21]": {"hops_in_a_repeat": 15, "repeat_A": {"[-101]": 2.53, "[1-21]": 4.38}, "highest_hop": 3, "migration_barrier_eV": {"r²SCAN": 0.93, "PBEsol": 0.89, "RPBE": 0.7}}}, {"defect": "Al as an interstitial, or on a site beside an interstitial Cu atom", "searched": {"PET-MAD": {"starts": 108, "forms": 30, "paths": 298}, "r²SCAN": {"forms": 6, "paths": 5}}, "forms": [{"form": "A", "Al": {"height_A": -1.24, "neighbours_A": {"Cu": [2.33, 2.46, 2.46, 2.47, 2.48, 2.53, 2.53, 2.6, 2.73, 2.83], "Ti": [2.98, 3.03]}, "next_atom_beyond_those_A": 3.38, "Voronoi_volume_A3": 12.4, "from_the_nearest_Cu_site_A": 0.21, "moment_muB": 0.0}, "Cu_atom_farthest_off_a_site": {"height_A": 0.43, "neighbours_A": {"Cu": [2.3, 2.41], "Ti": [2.31, 2.32, 2.34], "Al": [2.33]}, "next_atom_beyond_those_A": 2.77, "Voronoi_volume_A3": 12.3, "from_the_nearest_Cu_site_A": 2.08}, "Al_to_that_A": 2.33, "host_atoms_well_off_their_sites": 1, "over_the_lowest_form_eV": {"r²SCAN": 0.0}}, {"form": "B", "Al": {"height_A": -1.14, "neighbours_A": {"Cu": [2.44, 2.5, 2.5, 2.51, 2.56, 2.57, 2.61, 2.62, 2.67], "Ti": [2.71, 2.98, 3.1]}, "next_atom_beyond_those_A": 3.5, "Voronoi_volume_A3": 13.0, "from_the_nearest_Cu_site_A": 0.09, "moment_muB": 0.0}, "Cu_atom_farthest_off_a_site": {"height_A": 0.37, "neighbours_A": {"Ti": [2.29, 2.3, 2.32], "Cu": [2.3, 2.31, 2.32]}, "next_atom_beyond_those_A": 2.77, "Voronoi_volume_A3": 12.2, "from_the_nearest_Cu_site_A": 2.07}, "Al_to_that_A": 4.24, "host_atoms_well_off_their_sites": 1, "over_the_lowest_form_eV": {"r²SCAN": 0.03}}, {"form": "C", "Al": {"height_A": -1.24, "neighbours_A": {"Cu": [2.33, 2.45, 2.45, 2.48, 2.48, 2.51, 2.53, 2.62, 2.73, 2.82], "Ti": [3.0, 3.01]}, "next_atom_beyond_those_A": 3.4, "Voronoi_volume_A3": 12.3, "from_the_nearest_Cu_site_A": 0.21}, "Cu_atom_farthest_off_a_site": {"height_A": 0.44, "neighbours_A": {"Cu": [2.3, 2.4], "Ti": [2.31, 2.32, 2.34], "Al": [2.33]}, "next_atom_beyond_those_A": 2.76, "Voronoi_volume_A3": 12.3, "from_the_nearest_Cu_site_A": 2.1}, "Al_to_that_A": 2.33, "host_atoms_well_off_their_sites": 1, "over_the_lowest_form_eV": {"r²SCAN": 0.05}}], "main_hops": [{"hop": 1, "between_forms": ["A", "A"], "atoms_that_move_A": [["Al", 2.21], ["Cu", 2.18], ["Cu", 2.06]], "Al_at_the_top": {"height_A": -1.61, "neighbours_A": {"Cu": [2.24, 2.28, 2.33, 2.33, 2.35, 2.41, 2.52, 2.63, 2.66], "Ti": [2.86]}, "next_atom_beyond_those_A": 3.33, "Voronoi_volume_A3": 11.0}, "top_over_its_two_ends_eV": {"r²SCAN": [0.84, 0.84]}, "top_over_the_lowest_form_eV": {"r²SCAN": 0.84}}], "lowest_route_along_[-101]": {"hops_in_a_repeat": 4, "repeat_A": {"[-101]": 2.53, "[1-21]": 4.38}, "highest_hop": 1, "migration_barrier_eV": {"r²SCAN": 0.84, "PBEsol": 0.92, "RPBE": 0.61}}, "lowest_route_along_[1-21]": {"hops_in_a_repeat": 4, "repeat_A": {"[-101]": 2.53, "[1-21]": 4.38}, "highest_hop": 1, "migration_barrier_eV": {"r²SCAN": 0.84, "PBEsol": 0.92, "RPBE": 0.61}}}], "result": {"in the perfect crystal": {"carried_in_r²SCAN_by": "Al in place of Cu, with one Cu vacancy", "activation_energy_eV": {"r²SCAN": 1.88, "PBEsol": 1.98, "RPBE": 1.63}}, "along [-101]": {"carried_in_r²SCAN_by": "Al in place of Cu, with one Cu vacancy", "activation_energy_eV": {"r²SCAN": 1.53, "PBEsol": 1.57, "RPBE": 1.35}}, "along [1-21]": {"carried_in_r²SCAN_by": "Al in place of Cu, with one Cu vacancy", "activation_energy_eV": {"r²SCAN": 1.53, "PBEsol": 1.57, "RPBE": 1.35}}, "segregation_energy_eV_negative_if_bound": {"r²SCAN": -0.02, "PBEsol": -0.01, "RPBE": -0.05}, "easiest_top_over_the_lowest_state_in_the_perfect_crystal_eV": {"r²SCAN": 1.51, "PBEsol": 1.56, "RPBE": 1.3}, "easiest_direction_less_the_perfect_crystal_eV": {"r²SCAN": -0.35, "PBEsol": -0.41, "RPBE": -0.29}, "agreement": "The methods agree on the sign. In r²SCAN, PBEsol and RPBE the activation energy is lower along the interface. They span 0.12 eV, or 29% of the largest.", "with_the_segregation_energy_counted": {"about": "That difference plus the segregation energy is the change in the activation energy of the flux of Al, while it's dilute and in equilibrium with the perfect crystal. A strongly bound one soon fills its sites, and then gains less.", "easiest_direction_less_the_perfect_crystal_eV": {"r²SCAN": -0.37, "PBEsol": -0.42, "RPBE": -0.33}, "agreement": "The methods agree on the sign. In r²SCAN, PBEsol and RPBE that flux has a lower activation energy along the interface. They span 0.09 eV, or 21% of the largest."}, "log10_rates": {"about": "The common logarithm of (kT/h) exp(−E/kT), per second, with that activation energy as E. The prefactor is assumed, and entropies and correlation are left out, so it may be off by a few powers of ten.", "at_100_C": {"easiest direction": {"r²SCAN": -7.8, "PBEsol": -8.3, "RPBE": -5.3, "spread": 3.0}, "perfect crystal": {"r²SCAN": -12.5, "PBEsol": -13.9, "RPBE": -9.1, "spread": 4.8}}, "at_400_C": {"easiest direction": {"r²SCAN": 1.7, "PBEsol": 1.4, "RPBE": 3.0, "spread": 1.6}, "perfect crystal": {"r²SCAN": -0.9, "PBEsol": -1.7, "RPBE": 0.9, "spread": 2.6}}}}, "structures": {"of": "Al in place of Cu, with one Cu vacancy, at the interface, relaxed in r²SCAN", "cell_A": [[7.5846, 4.379, 0.0], [-7.5846, 4.379, 0.0], [0.0, 0.0, 23.9018]], "interface_at_z_A": 11.95, "symbols": "Ti Ti Ti Ti Ti Ti Ti Ti Ti Cu Cu Cu Cu Cu Cu Cu Cu Cu Cu Cu Cu Ti Ti Ti Ti Ti Ti Ti Ti Ti Ti Ti Ti Ti Ti Ti Ti Ti Ti Ti Ti Ti Ti Ti Ti Ti Ti Ti Cu Cu Cu Cu Cu Cu Cu Cu Cu Cu Cu Cu Cu Cu Cu Cu Cu Cu Cu Cu Cu Cu Cu Cu Cu Cu Cu Cu Cu Cu Cu Cu Cu Cu Cu Cu Cu Cu Cu Cu Cu Cu Cu Cu Cu Cu Cu Cu Cu Cu Cu Cu Cu Cu Cu Cu Cu Cu Cu Cu Cu Cu Cu Cu Cu Cu Cu Cu Cu Cu Al", "lowest_form_A": [[1.73, 2.94, 19.98], [-0.8, 1.48, 19.98], [1.73, 0.02, 19.99], [-0.8, 7.32, 19.98], [-3.32, 5.86, 19.98], [-0.8, 4.4, 19.99], [4.26, 7.32, 19.98], [1.73, 5.86, 19.98], [4.26, 4.4, 19.99], [0.47, 2.21, 22.22], [1.73, 0.02, 22.43], [4.26, 0.02, 22.22], [3.0, 2.22, 22.22], [-2.05, 6.59, 22.22], [-0.8, 4.4, 22.43], [1.73, 4.4, 22.22], [0.47, 6.6, 22.22], [3.0, 6.59, 22.22], [4.26, 4.4, 22.43], [6.78, 4.4, 22.22], [5.52, 6.6, 22.22], [2.67, 1.32, 13.2], [0.17, -0.12, 13.18], [0.22, 2.69, 12.38], [1.71, 2.86, 15.25], [-0.7, 1.47, 15.24], [1.8, -0.09, 15.42], [2.6, 1.45, 17.74], [0.07, -0.0, 17.74], [0.07, 2.91, 17.69], [0.14, 5.68, 13.1], [-2.34, 4.23, 13.1], [-2.43, 7.26, 13.08], [-0.78, 7.21, 15.34], [-3.21, 5.8, 15.34], [-0.69, 4.23, 15.26], [0.06, 5.81, 17.74], [-2.44, 4.37, 17.74], [-2.46, 7.3, 17.77], [5.16, 5.76, 13.11], [2.65, 4.31, 13.11], [2.61, 7.27, 13.08], [4.27, 7.25, 15.34], [1.8, 5.82, 15.34], [4.34, 4.28, 15.35], [5.12, 5.82, 17.74], [2.61, 4.37, 17.74], [2.6, 7.3, 17.77], [1.7, 1.55, 0.49], [0.46, 3.72, 0.5], [-2.1, 3.72, 0.49], [-0.82, 1.54, 0.45], [2.95, 0.85, 2.54], [1.68, 3.04, 2.57], [-0.85, 3.04, 2.55], [0.41, 0.85, 2.54], [4.19, 0.17, 4.61], [2.92, 2.35, 4.63], [0.39, 2.36, 4.63], [1.66, 0.17, 4.61], [-2.14, 3.86, 6.68], [-0.9, 1.67, 6.71], [1.63, 1.67, 6.71], [0.38, 3.86, 6.72], [-0.89, 3.16, 8.8], [0.33, 1.0, 8.79], [2.88, 1.0, 8.77], [1.6, 3.16, 8.83], [4.06, 0.32, 10.88], [2.87, 2.57, 10.93], [-0.82, 5.93, 0.48], [-2.07, 8.1, 0.5], [-4.63, 8.1, 0.49], [-3.35, 5.92, 0.45], [0.42, 5.23, 2.55], [-0.85, 7.42, 2.56], [-3.38, 7.42, 2.55], [-2.11, 5.23, 2.54], [1.66, 4.54, 4.63], [0.4, 6.74, 4.62], [-2.13, 6.73, 4.62], [-0.86, 4.54, 4.62], [-4.7, 8.23, 6.69], [-3.42, 6.05, 6.68], [-0.89, 6.06, 6.68], [-2.16, 8.24, 6.68], [-3.45, 7.55, 8.75], [-2.17, 5.33, 8.72], [0.35, 5.38, 8.76], [-0.9, 7.58, 8.74], [-2.15, 6.8, 10.7], [-0.93, 4.68, 10.85], [1.53, 4.71, 10.86], [0.36, 6.96, 10.88], [4.23, 5.93, 0.49], [2.99, 8.1, 0.5], [0.42, 8.1, 0.49], [1.7, 5.92, 0.45], [5.47, 5.23, 2.55], [4.21, 7.42, 2.56], [1.68, 7.42, 2.54], [2.94, 5.23, 2.54], [6.71, 4.55, 4.62], [5.45, 6.73, 4.62], [2.92, 6.73, 4.61], [4.18, 4.54, 4.62], [0.37, 8.25, 6.67], [1.64, 6.06, 6.68], [4.16, 6.04, 6.68], [2.91, 8.24, 6.67], [1.62, 7.57, 8.74], [2.86, 5.32, 8.73], [5.39, 5.37, 8.77], [4.16, 7.56, 8.72], [2.92, 6.79, 10.7], [4.14, 4.65, 10.89], [6.59, 4.73, 10.91], [5.41, 6.94, 10.85], [1.57, 0.38, 10.86]], "top_of_the_easiest_route_A": [[1.73, 2.94, 19.98], [-0.8, 1.48, 19.98], [1.73, 0.02, 19.99], [-0.8, 7.32, 19.98], [-3.32, 5.86, 19.98], [-0.8, 4.4, 19.99], [4.26, 7.32, 19.98], [1.73, 5.86, 19.98], [4.26, 4.4, 19.99], [0.47, 2.21, 22.22], [1.73, 0.02, 22.43], [4.26, 0.02, 22.22], [3.0, 2.22, 22.22], [-2.05, 6.59, 22.22], [-0.8, 4.4, 22.43], [1.73, 4.4, 22.22], [0.47, 6.6, 22.22], [3.0, 6.59, 22.22], [4.26, 4.4, 22.43], [6.78, 4.4, 22.22], [5.52, 6.6, 22.22], [2.76, 1.32, 13.18], [0.16, -0.14, 13.16], [0.28, 2.65, 12.98], [1.8, 2.83, 15.36], [-0.68, 1.42, 15.35], [1.84, -0.1, 15.37], [2.62, 1.42, 17.74], [0.1, -0.03, 17.74], [0.08, 2.91, 17.75], [0.15, 5.69, 13.07], [-2.27, 4.28, 13.02], [-2.42, 7.29, 12.78], [-0.78, 7.18, 15.28], [-3.14, 5.81, 15.27], [-0.64, 4.2, 15.27], [0.06, 5.8, 17.73], [-2.41, 4.37, 17.73], [-2.46, 7.31, 17.73], [5.26, 5.78, 13.13], [2.67, 4.27, 13.18], [2.66, 7.2, 13.07], [4.3, 7.26, 15.31], [1.82, 5.83, 15.35], [4.4, 4.26, 15.29], [5.12, 5.82, 17.74], [2.63, 4.37, 17.75], [2.61, 7.3, 17.77], [1.68, 1.56, 0.48], [0.44, 3.72, 0.5], [-2.12, 3.72, 0.49], [-0.84, 1.54, 0.45], [2.91, 0.86, 2.54], [1.65, 3.05, 2.57], [-0.88, 3.05, 2.54], [0.37, 0.86, 2.54], [4.13, 0.19, 4.59], [2.87, 2.37, 4.64], [0.34, 2.37, 4.62], [1.6, 0.18, 4.61], [-2.21, 3.89, 6.61], [-0.97, 1.67, 6.66], [1.55, 1.69, 6.71], [0.33, 3.89, 6.71], [-1.01, 3.16, 8.67], [0.24, 0.99, 8.78], [2.78, 1.02, 8.78], [1.48, 0.72, 10.96], [3.97, 0.56, 10.89], [2.8, 2.78, 11.03], [-0.84, 5.93, 0.49], [-2.09, 8.1, 0.51], [-4.65, 8.1, 0.5], [-3.37, 5.92, 0.45], [0.4, 5.24, 2.55], [-0.88, 7.42, 2.57], [-3.41, 7.42, 2.56], [-2.14, 5.24, 2.54], [1.62, 4.55, 4.64], [0.35, 6.74, 4.64], [-2.18, 6.74, 4.64], [-0.9, 4.57, 4.61], [-4.74, 8.24, 6.75], [-3.49, 6.06, 6.7], [-0.94, 6.08, 6.72], [-2.23, 8.23, 6.76], [-3.49, 7.54, 8.92], [-2.27, 5.35, 8.7], [0.26, 5.41, 8.85], [-1.0, 7.57, 8.9], [-1.43, 5.91, 10.88], [-0.23, 3.79, 10.85], [1.69, 5.09, 10.95], [0.48, 7.27, 10.94], [4.21, 5.93, 0.48], [2.97, 8.1, 0.5], [0.4, 8.1, 0.49], [1.69, 5.92, 0.45], [5.44, 5.23, 2.55], [4.18, 7.43, 2.55], [1.65, 7.43, 2.55], [2.92, 5.24, 2.55], [6.65, 4.55, 4.63], [5.4, 6.74, 4.6], [2.88, 6.74, 4.61], [4.14, 4.54, 4.64], [0.28, 8.26, 6.69], [1.58, 6.06, 6.7], [4.11, 6.06, 6.66], [2.82, 8.27, 6.64], [1.52, 7.6, 8.69], [2.84, 5.4, 8.76], [5.32, 5.38, 8.77], [4.1, 7.61, 8.63], [2.88, 7.16, 10.62], [4.11, 4.86, 10.93], [6.56, 4.9, 10.93], [5.27, 7.08, 10.83], [1.51, 3.21, 8.93]]}, "notes_on_the_results": {"doubts": ["For Al in place of Cu, with one Cu vacancy, at the interface: in its lowest form the two sides have sheared by 0.4 Å, which one defect couldn't do to a wide interface, so its energy depends on the cell's coverage.", "For Al as an interstitial, or on a site beside an interstitial Cu atom, at the interface: in this narrow cell its displaced atoms can form a row that closes on its own image, which is no lone defect. Such forms were set aside, with the hops whose proposed paths pass them, though one such form lies 0.72 eV lower in r²SCAN, at the relaxations' settings. "]}, "run_times": ["search for forms and paths on the learned potential PET-MAD, 32 runs (107 to 121 atoms): 1 to 5,005 s each on 8 vCPUs (AMD EPYC, AMD EPYC 9755, Intel Xeon).", "search for forms and paths on the learned potential PET-MAD, 4 runs (119 to 121 atoms): 70 to 1,872 s each on 16 vCPUs (AMD EPYC, AMD EPYC 9755, Intel Xeon).", "r²SCAN relaxations of forms, paths and saddles in the DFT code, 91 runs (107 to 121 atoms): 97 to 6,753 s each on 8 vCPUs (AMD EPYC, AMD EPYC 9755, Intel Xeon, Intel Xeon 6975P-C, Intel Xeon Platinum 8488C).", "r²SCAN single point, with a search for lower electronic states, in the DFT code, 15 runs (107 to 121 atoms): 43 to 143 s each on one H100.", "PBEsol stresses of the perfect crystal, for its lattice, in the DFT code (1 atoms): 4 s on 16 vCPUs (AMD EPYC).", "PBEsol single point, with a search for lower electronic states, in the DFT code, 8 runs (119 to 121 atoms): 23 to 31 s each on one H100.", "RPBE stresses of the perfect crystal, for its lattice, in the DFT code (1 atoms): 5 s on 16 vCPUs (AMD EPYC).", "RPBE single point, with a search for lower electronic states, in the DFT code, 8 runs (119 to 121 atoms): 25 to 32 s each on one H100.", "r²SCAN relaxations of forms, paths and saddles in the DFT code, 5 runs (121 atoms): 12 to 79 s each on one H100.", "force constants on the learned potential PET-MAD, from which DFT's optimiser starts, 3 runs (121 atoms): 43 to 53 s each on 8 vCPUs (AMD EPYC 9755).", "r²SCAN single point, with a search for lower electronic states, in the DFT code, 5 runs (107 to 120 atoms): 30 to 58 s each on one H200.", "PBEsol single point, with a search for lower electronic states, in the DFT code (120 atoms): 21 s on one H200.", "RPBE single point, with a search for lower electronic states, in the DFT code (120 atoms): 23 s on one H200.", "PBEsol single point, with a search for lower electronic states, in the DFT code, 5 runs (107 to 108 atoms): 311 to 351 s each on 8 vCPUs (AMD EPYC).", "RPBE single point, with a search for lower electronic states, in the DFT code, 5 runs (107 to 108 atoms): 339 to 349 s each on 8 vCPUs (AMD EPYC).", "r²SCAN single point, with a search for lower electronic states, in the DFT code (108 atoms): 371 s on 16 vCPUs (AMD EPYC)."]}